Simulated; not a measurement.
{"subject": "Segregation of Ti to the Σ3 (111)[1-10] symmetric tilt boundary of Mo (bcc)", "series": ["Guests at the Σ3 (111)[1-10] symmetric tilt boundary of Mo (bcc), in which the guest changes", "Ti at the grain boundaries of Mo (bcc), in which the boundary changes", "Ti at the Σ3 (111)[1-10] symmetric tilt boundary of bcc metals, in which the host changes"], "method": "Plane-wave PAW r²SCAN, at a cutoff of 450 eV, with no spin–orbit coupling, zero-point energy or entropy. The periodic cell has 120 sites and one guest for every 0.69 nm² of the boundary, 8.9 Å from its images. Its size is fixed, and its second boundary, whose atoms are held, is 13.9 Å away. The learned potential PET-MAD proposed forms at the boundary from 24 starts. r²SCAN relaxed 8 of those forms, mostly the likeliest to be lowest. The perfect crystal, in a cell of 128 sites, was searched likewise. The starts had the guest both on sites and in holes, and an atom that it replaces goes to the perfect crystal. The boundary has more symmetry than the whole cell, so some of the forms that were relaxed may be near copies. Only the lowest of any that match is listed. A guest beside a vacancy wasn't tried, and a large one may lie lower there. Relaxations ran to 0.015 eV/Å, looser than the program's default, on 6 k-points with a Gaussian smearing of 0.25 eV. Each energy is a single point on 30 k-points, at a smearing of 0.15 eV, with a search for lower electronic states, extrapolated to no smearing. In those the program solves a few k-points and interpolates to the rest, which isn't its default, and the search's trials take a coarser mesh. The other cells' meshes are about as dense. The other methods are such single points on r²SCAN's lowest structures, scaled to their own volume of Mo: PBEsol (330 eV, lengths × 0.9932) and RPBE (330 eV, lengths × 1.008). Neighbours are an element's atoms up to 1.25 times as far as its nearest. A segregation energy is a form's energy less that of the guest's lowest form in the perfect crystal, so a negative one means that the boundary binds it. Whether the guest would dissolve or precipitate isn't tested.", "known_errors": "In our tests on 14 cases in metals, twice the area moved the lowest segregation energy by 0.04 eV on average (6% of the mean size, and at most 0.20 eV), and the change in the work of separation by 0.05 eV on average (5% of the mean size, and at most 0.39 eV). Harder searches on other potentials found a form over 0.05 eV lower, in the bulk or at the boundary, in none of 40 random cases, and on the faces in 1 of 40.", "lab_check": "This sort missed its lab check, of segregation energies in metals. Differences between guests' enthalpies in one metal were off by 0.43 eV, or 139% of their measured size. The median of three of our higher-energy boundaries stood for a polycrystal. Ours is the lowest site's energy at 0 K, while a measurement is made hot, and averages over many sites.", "clean_boundary": {"method": "r²SCAN", "crystal": "bcc", "sigma": 3, "disorientation_deg": 60.0, "energy_J_m2": 2.026, "excess_volume_A": 0.26, "work_of_separation_J_m2": 4.41, "roomiest_hole_radius_A": 2.1, "roomiest_hole_radius_in_the_bulk_A": 1.76, "repeat_in_coincidence_cells": 1, "found_by": "A search of 2,861 trials on interatomic potentials, ranked by the learned PET-MAD, varied the grains' slide, the boundary's number of atoms and its repeat, at the crystal's composition. r²SCAN relaxed the lowest candidates, and this is the lowest of those that ended soundly, or the simplest that ties with it. Another form lies within 3% of its energy."}, "in_the_perfect_crystal": [{"form": "in place of Mo", "r²SCAN": {"site_without_the_guest": {"neighbours": "14 Mo at a mean 2.91 Å", "Voronoi_volume_A3": 15.6}, "guest_to_neighbours_A": {"Mo": [2.74, 2.74, 2.74, 2.74, 2.74, 2.74, 2.74, 2.74, 3.14, 3.14, 3.14, 3.14, 3.14, 3.14]}, "guest_Voronoi_volume_A3": 15.8, "largest_move_of_the_host_A": 0.01, "guest_Bader_charge_e": 1.2}}], "at_the_boundary": [{"form": "in place of Mo, 1.9 Å from the plane", "r²SCAN": {"site_without_the_guest": {"neighbours": "13 Mo at a mean 2.93 Å", "Voronoi_volume_A3": 17.0}, "guest_to_neighbours_A": {"Mo": [2.69, 2.7, 2.71, 2.79, 2.8, 2.8, 2.92, 3.0, 3.14, 3.23, 3.23, 3.24, 3.24]}, "guest_Voronoi_volume_A3": 17.5, "largest_move_of_the_host_A": 0.07, "guest_Bader_charge_e": 1.22, "segregation_energy_eV": 0.12}}, {"form": "in place of Mo, 3.8 Å from the plane", "r²SCAN": {"site_without_the_guest": {"neighbours": "14 Mo at a mean 2.90 Å", "Voronoi_volume_A3": 15.4}, "guest_to_neighbours_A": {"Mo": [2.58, 2.74, 2.74, 2.74, 2.74, 2.75, 2.75, 2.75, 3.13, 3.13, 3.13, 3.15, 3.16, 3.17]}, "guest_Voronoi_volume_A3": 15.5, "largest_move_of_the_host_A": 0.02, "guest_Bader_charge_e": 1.19, "segregation_energy_eV": 0.18}}, {"form": "in place of Mo, on the plane (the roomiest site)", "r²SCAN": {"site_without_the_guest": {"neighbours": "14 Mo at a mean 3.00 Å", "Voronoi_volume_A3": 18.1}, "guest_to_neighbours_A": {"Mo": [2.76, 2.77, 2.85, 2.86, 2.86, 2.88, 2.96, 2.97, 3.1, 3.12, 3.19, 3.22, 3.3, 3.31]}, "guest_Voronoi_volume_A3": 18.3, "largest_move_of_the_host_A": 0.04, "guest_Bader_charge_e": 1.25, "segregation_energy_eV": 0.19}}, {"form": "in place of Mo, 2.9 Å from the plane", "r²SCAN": {"site_without_the_guest": {"neighbours": "14 Mo at a mean 2.90 Å", "Voronoi_volume_A3": 15.7}, "guest_to_neighbours_A": {"Mo": [2.74, 2.75, 2.75, 2.75, 2.75, 2.76, 2.76, 2.86, 3.03, 3.03, 3.03, 3.14, 3.15, 3.15]}, "guest_Voronoi_volume_A3": 15.8, "largest_move_of_the_host_A": 0.03, "guest_Bader_charge_e": 1.23, "segregation_energy_eV": 0.21}}, {"form": "in place of Mo, 1.2 Å from the plane (the tightest site)", "r²SCAN": {"site_without_the_guest": {"neighbours": "10 Mo at a mean 2.77 Å", "Voronoi_volume_A3": 15.4}, "guest_to_neighbours_A": {"Mo": [2.42, 2.57, 2.67, 2.68, 2.68, 2.76, 2.89, 2.99]}, "guest_Voronoi_volume_A3": 15.5, "largest_move_of_the_host_A": 0.04, "guest_Bader_charge_e": 1.01, "segregation_energy_eV": 0.57}}], "lowest_form": {"segregation_energy_eV": {"r²SCAN": 0.12, "PBEsol": 0.18, "RPBE": 0.13}, "agreement": "The methods agree on the sign. In r²SCAN, PBEsol and RPBE the guest prefers the bulk. They span 0.06 eV, or 33% of the largest."}, "cohesion": {"method": "The cell is parted at the weakest cut that was found for the clean boundary (others may be as weak) by 13 Å of vacuum, with a dipole correction, and relaxed. The change in the work of separation is the guest's energy on the faces less that in its lowest form at the boundary (Rice and Wang's measure), so a positive one strengthens it and a negative one embrittles it. This is ideal brittle parting, with no plasticity, and it matters only as far as the guest gathers there. r²SCAN relaxed 3 of the potential's forms on the faces.", "lab_check": "This sort passed its lab check, of the sign of a guest's effect on cohesion in metals. Most of those measurements are loose, and the size of the change is unchecked.", "with_the_guest_in_its_lowest_form_on_or_just_under_either_face": {"form": "in place of Mo, 1.4 Å beneath the outermost plane of a face", "r²SCAN": {"site_without_the_guest": {"neighbours": "13 Mo at a mean 2.89 Å", "Voronoi_volume_A3": 17.5}, "guest_to_neighbours_A": {"Mo": [2.69, 2.7, 2.7, 2.78, 2.78, 2.79, 2.89, 2.9, 2.9, 2.91, 3.21, 3.21, 3.21]}, "guest_Voronoi_volume_A3": 17.6, "largest_move_of_the_host_A": 0.04, "guest_Bader_charge_e": 1.22, "change_in_work_function_eV": -0.01, "segregation_energy_eV": -0.08}, "change_in_work_of_separation_eV_per_guest": {"r²SCAN": -0.2, "PBEsol": -0.24, "RPBE": -0.21}, "at_this_coverage": {"r²SCAN": {"J_m2": -0.05, "percent_of_the_clean_work": -1.1}}, "agreement": "The methods agree on the sign. In r²SCAN, PBEsol and RPBE it lowers the work of separation of the boundary. They span 0.04 eV, or 17% of the largest."}, "with_the_guest_left_where_that_cut_finds_it": "the same form"}, "structure": {"about": "The lowest form at the boundary, relaxed in r²SCAN, in Å, from the guest outwards. The boundary is normal to z.", "cell": [[8.912, 0.0, 0.0], [4.456, 7.718, 0.0], [0.0, 0.0, 27.811]], "atoms": "Ti 0.00 0.00 0.00; Mo 2.27 -1.31 -0.58; Mo -2.28 -1.31 -0.59; Mo 0.00 2.64 -0.59; Mo 0.00 -2.57 1.08; Mo 2.23 1.30 1.08; Mo -2.24 1.30 1.07; Mo 0.00 0.01 2.92; Mo -0.07 -2.43 -1.76; Mo 2.16 1.45 -1.76; Mo 2.20 -1.26 2.00; Mo -2.21 -1.26 2.00; Mo -2.30 1.45 -1.76; Mo -0.01 2.56 1.99; Mo -0.12 0.30 -3.72; Mo 2.08 -0.97 -2.99; Mo -2.33 -0.97 -3.00; Mo -0.13 2.85 -3.02; Mo 2.21 -3.85 0.16; Mo -2.23 -3.84 0.16; Mo 4.45 0.03 0.15; Mo 0.00 -2.56 3.80; Mo 2.23 1.30 3.80; Mo -2.24 1.30 3.80; Mo -0.13 -2.27 -4.64; Mo 4.45 2.58 -0.59; Mo -4.46 -2.57 1.11; Mo 2.23 -3.85 2.91; Mo -2.23 -3.85 2.91; Mo 4.45 0.01 2.90; Mo 2.11 1.60 -4.64; Mo 2.23 -1.28 4.73; Mo -2.24 -1.28 4.72; Mo -0.01 2.59 4.73; Mo -4.52 -2.43 -1.72; Mo -2.36 1.60 -4.64; Mo 4.45 2.59 2.01; Mo 2.11 -3.56 -3.68; Mo 0.00 0.01 5.61; Mo -2.36 -3.56 -3.69; Mo 4.33 0.29 -3.68; Mo 4.33 2.88 -3.00; Mo 2.11 -0.99 -5.56; Mo -2.36 -0.99 -5.57; Mo -0.12 2.87 -5.57; Mo -4.46 -2.56 3.80; Mo -0.13 0.30 -6.46; Mo -4.58 -2.26 -4.61; Mo 4.45 2.59 4.72; Mo 0.00 -2.56 6.55; Mo 2.22 1.30 6.55; Mo -2.23 1.30 6.55; Mo 2.23 -3.84 5.63; Mo -2.23 -3.84 5.63; Mo 4.45 0.01 5.63; Mo 4.33 2.87 -5.56; Mo 2.10 -3.55 -6.46; Mo -0.13 -2.27 -7.36; Mo -2.36 -3.55 -6.46; Mo 4.33 0.30 -6.46; Mo 2.10 1.59 -7.36; Mo 2.22 -1.27 7.45; Mo -2.23 -1.27 7.45; Mo -0.01 2.59 7.45; Mo -2.36 1.59 -7.36; Mo -4.46 -2.56 6.55; Mo -0.01 0.03 8.35; Mo 2.10 -0.98 -8.28; Mo -2.35 -0.98 -8.28; Mo -0.12 2.87 -8.28; Mo -4.58 -2.27 -7.36; Mo 4.45 2.59 7.45; Mo -0.12 0.30 -9.19; Mo 2.22 -3.83 8.34; Mo -2.24 -3.83 8.34; Mo 4.45 0.03 8.34; Mo -0.01 -2.55 9.27; Mo 2.22 1.31 9.27; Mo -2.23 1.31 9.27; Mo 4.33 2.87 -8.28; Mo 2.10 -3.56 -9.19; Mo -2.35 -3.56 -9.19; Mo 4.33 0.30 -9.18; Mo -0.12 -2.28 -10.11; Mo 2.10 1.58 -10.11; Mo -2.35 1.58 -10.11; Mo 2.22 -1.25 10.22; Mo -2.24 -1.25 10.22; Mo -0.01 2.61 10.22; Mo -4.46 -2.55 9.27; Mo -0.01 0.03 10.91; Mo 2.11 -0.99 -11.01; Mo -2.35 -0.99 -11.01; Mo -4.58 -2.28 -10.11; Mo -0.12 2.87 -11.01; Mo 4.44 2.61 10.22; Mo 2.22 -3.83 10.91; Mo -2.24 -3.83 10.91; Mo 4.45 0.03 10.91; Mo -0.12 0.29 -11.90; Mo 4.33 2.87 -11.01; Mo -0.06 -2.41 12.13; Mo 2.16 1.45 12.13; Mo -2.29 1.45 12.13; Mo 2.11 -3.57 -11.90; Mo -2.35 -3.57 -11.90; Mo 4.34 0.29 -11.90; Mo -0.12 -2.28 -12.83; Mo 2.11 1.58 -12.83; Mo -2.35 1.58 -12.83; Mo -4.52 -2.41 12.13; Mo -0.12 0.29 13.34; Mo -4.58 -2.28 -12.83; Mo 2.11 -3.57 13.34; Mo 2.11 -1.00 -13.77; Mo -2.35 -3.57 13.34; Mo -2.34 -1.00 -13.77; Mo 4.34 0.29 13.34; Mo -0.12 2.86 -13.77; Mo 4.34 2.86 -13.77"}, "run_times": ["relaxations with the learned potential PET-MAD, which propose the guest's sites, 3 runs (120 to 128 atoms): 46 to 132 s each on 16 vCPUs (AMD EPYC, Intel Xeon).", "r²SCAN relaxation, 14 runs (120 to 129 atoms): 177 to 800 s each on 8 vCPUs (AMD EPYC).", "r²SCAN single point, with a search for lower electronic states, in the DFT code (128 atoms): 340 s on 16 vCPUs (AMD EPYC).", "r²SCAN single point, with a search for lower electronic states, in the DFT code, 11 runs (120 to 128 atoms): 35 to 68 s each on one H200.", "PBEsol stresses of the perfect crystal, for its lattice, in the DFT code (1 atoms): 5 s on 16 vCPUs (AMD EPYC).", "PBEsol single point, with a search for lower electronic states, in the DFT code, 6 runs (120 to 128 atoms): 21 to 31 s each on one H200.", "RPBE stresses of the perfect crystal, for its lattice, in the DFT code (1 atoms): 4 s on 16 vCPUs (AMD EPYC).", "RPBE single point, with a search for lower electronic states, in the DFT code, 4 runs (120 to 128 atoms): 19 to 24 s each on one H200.", "RPBE single point, with a search for lower electronic states, in the DFT code, 2 runs (120 to 128 atoms): 17 to 28 s each on one H100.", "r²SCAN relaxation, in which at least one calculation stopped for want of memory, 5 runs: 527 to 1,013 s each on 8 vCPUs (AMD EPYC, Intel Xeon).", "r²SCAN relaxation, 5 runs (120 to 121 atoms): 16 to 19 s each on one H200.", "r²SCAN single point, with a search for lower electronic states, in the DFT code (120 atoms): 73 s on one H100."]}